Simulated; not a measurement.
{"series": "Local modes of H_i in zinc-blende CdTe, by charge", "what_changes": "the charge", "about": "These values are gathered from the members' own records, and the series may have further members that aren't given here. A pair of members is compared in the methods that have both. The methods disagree on it if two put it in opposite orders, each by more than any stated margin, and it's otherwise too close to tell if one is within that margin. Signs are counted likewise. A percentage is null where the mean size is within the margin. Agreement between methods doesn't show that they're right.", "quantities": [{"quantity": "the harmonic wavenumber of the highest local vibrational mode of the defect's light atoms and their neighbours, in cm⁻¹", "methods_and_checks": ["Plane-wave PAW DFT in VASP, by finite displacements, in cells of 64 to 224 sites. Each method relaxes the defect itself, on one fixed lattice. A mode counts as local only outside the host's phonon bands, so a defect with none may still vibrate faster than one whose mode lies in a gap between them. Another method's value is for the mode that is highest in r²SCAN, though it may not be that method's own highest. It's r²SCAN's value times their ratio, which may be from a smaller cell or fewer k-points. A small v is a vacancy. For modes of H, r²SCAN passed a check against 43 measured lines, mostly stretches, in Si, Ge, III–V and II–VI compounds and oxides. Taking the anharmonic fundamental where one is given, it was 3.3% off on average and 12% at worst, and its changes between defects in one host were 15% off, with the right sign in all 61 that were over 3%. Ten of those stretches have only a harmonic value, which was 5% too high on average. With the same anharmonic shifts, HSE06 was about 4% off (mostly too high), PBEsol 6% (mostly too low) and RPBE 3%."], "members": [{"member": "-1", "note": "In r²SCAN it lies 610% above the host's phonon bands. The light atom with the largest share is H (100%), which is nearest to Cd at 1.95 Å and Cd at 1.96 Å.", "r²SCAN": 1125.0, "HSE06": 1124.0, "PBEsol": 1126.0, "RPBE": 1069.0}, {"member": "+1", "note": "In r²SCAN it lies 1168% above the host's phonon bands. The light atom with the largest share is H (99%), which is nearest to Te at 1.67 Å.", "r²SCAN": 2008.0, "HSE06": 2064.0, "PBEsol": 1891.0, "RPBE": 1955.0}], "agreement": {"margin": 10.0, "all methods": {"on_each_member's_sign": {"agree": 2, "disagree": 0}, "on_each_pair's_order": {"agree": 1, "disagree": 0}}, "HSE06 against r²SCAN": {"on_each_member's_sign": {"agree": 2, "disagree": 0}, "on_each_pair's_order": {"agree": 1, "disagree": 0}, "mean_difference": 27.5, "mean_absolute_difference_as_percent_of_the_mean_size": 1.8, "mean_absolute_difference_in_changes_between_members_as_percent_of_their_mean_size": 6.5}, "PBEsol against r²SCAN": {"on_each_member's_sign": {"agree": 2, "disagree": 0}, "on_each_pair's_order": {"agree": 1, "disagree": 0}, "mean_difference": -58.0, "mean_absolute_difference_as_percent_of_the_mean_size": 3.8, "mean_absolute_difference_in_changes_between_members_as_percent_of_their_mean_size": 13.4}, "RPBE against r²SCAN": {"on_each_member's_sign": {"agree": 2, "disagree": 0}, "on_each_pair's_order": {"agree": 1, "disagree": 0}, "mean_difference": -54.5, "mean_absolute_difference_as_percent_of_the_mean_size": 3.5, "mean_absolute_difference_in_changes_between_members_as_percent_of_their_mean_size": 0.3}}}]}